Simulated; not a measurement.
{"material": "amorphous As₄₀Te₄₈.₆S₁₁.₄", "family": "chalcogenide glasses", "design": {"Ge": 0, "As": 40, "Sb": 0, "Si": 0, "Ga": 0, "chalcogens": {"Te": 81, "S": 19}}, "nominal_atomic_percent": {"As": 40, "Te": 48.6, "S": 11.4}, "method": "One small cell of this glass, which a learned potential quenched from the melt. r²SCAN-D3 in the DFT code relaxed the atoms without spin, in a cell whose volume the potential had set, and HSE06 was run on the result. A gap lies between a cell's highest filled and lowest empty levels at Γ. The gap without tail states leaves about four orbitals per hundred atoms out of each band. The formation energy is from the elements' crystals, with no correction. The quench is many orders of magnitude faster than any real melt's, and the glass has no hydrogen or pores, so a deposited film may be denser or lighter. This composition may crystallise or unmix when it is really melted. In tests r²SCAN-D3 lowered the potential's resting cells by 20 to 75 meV/atom, so the potential's structures are approximate.", "check_against_measurements": "None of these values has been checked against measurements.", "atoms_in_the_cell": {"As": 32, "S": 9, "Te": 39}, "shows_crystalline_order": false, "formation_energy_ev_per_atom": 0.072, "r2scan_gap_ev": 0.707, "r2scan_gap_without_tail_states_ev": 1.12, "hse06_gap_ev": 1.059, "hse06_gap_without_tail_states_ev": 1.505, "relaxation": {"converged": true, "steps": 13, "energy_change_ev": -2.376, "largest_force_left_ev_per_angstrom": 0.034}, "structure_from_the_learned_potential": {"cubic_cell_side_angstrom": 13.597, "positions_angstrom": {"As": [[11.593, 1.344, 11.462], [10.131, 5.703, 5.708], [3.364, 5.617, 13.424], [0.029, 2.689, 9.004], [8.678, 13.086, 6.5], [12.466, 6.085, 1.547], [1.458, 1.293, 4.861], [3.667, 0.239, 9.903], [9.726, 8.897, 9.568], [9.998, 11.38, 9.439], [7.324, 9.681, 7.069], [10.026, 5.04, 9.123], [5.218, 6.054, 11.813], [10.194, 13.088, 12.42], [5.53, 9.631, 4.145], [6.64, 4.887, 4.525], [12.574, 13.108, 7.608], [5.189, 4.353, 2.547], [1.253, 10.539, 9.773], [4.948, 13.505, 12.029], [10.102, 6.204, 12.474], [1.532, 3.564, 1.821], [1.934, 8.147, 9.242], [5.544, 4.663, 8.049], [9.188, 12.91, 4.036], [4.684, 6.637, 1.704], [9.136, 3.245, 13.566], [7.531, 9.136, 10.734], [13.114, 6.448, 6.671], [11.61, 3.078, 13.272], [13.06, 13.37, 5.111], [4.797, 2.664, 6.733]], "S": [[5.48, 10.67, 6.167], [11.804, 4.81, 11.791], [10.107, 11.405, 7.111], [6.603, 2.756, 5.347], [0.809, 0.68, 8.265], [8.655, 5.672, 7.441], [8.618, 5.835, 10.755], [11.822, 4.486, 6.651], [11.237, 7.644, 6.111]], "Te": [[6.317, 11.839, 2.865], [1.636, 4.031, 7.375], [3.716, 11.279, 9.289], [9.975, 6.661, 2.314], [10.413, 10.525, 4.11], [6.143, 3.557, 11.627], [3.313, 4.996, 9.411], [12.064, 12.078, 0.381], [0.296, 10.703, 7.336], [3.143, 12.032, 13.257], [7.414, 11.664, 9.918], [1.716, 0.984, 2.264], [11.208, 1.052, 3.772], [7.183, 10.761, 0.496], [13.188, 6.921, 9.29], [4.846, 6.27, 6.068], [7.81, 8.352, 4.772], [6.062, 8.112, 8.792], [12.885, 4.003, 3.093], [1.598, 7.4, 12.628], [1.49, 9.089, 1.248], [2.765, 11.244, 3.588], [3.305, 13.152, 5.559], [10.16, 1.691, 6.963], [4.423, 2.174, 13.27], [0.359, 0.47, 12.317], [8.622, 0.729, 0.538], [13.533, 11.09, 3.858], [11.12, 8.606, 11.78], [4.757, 9.751, 13.176], [5.771, 0.871, 8.419], [2.151, 8.414, 6.617], [9.088, 2.527, 9.396], [1.559, 2.797, 11.179], [6.839, 6.769, 0.224], [10.627, 9.788, 1.394], [9.122, 3.954, 2.529], [2.968, 4.453, 3.91], [0.285, 7.542, 3.202]]}}, "structure_relaxed_by_dft": {"cubic_cell_side_angstrom": 13.597, "positions_angstrom": {"As": [[11.816, 1.39, 11.274], [10.51, 5.485, 5.633], [3.62, 5.432, 0.107], [0.235, 2.787, 9.109], [8.575, 13.159, 6.587], [12.35, 6.327, 1.661], [1.337, 1.377, 4.947], [3.666, 0.228, 9.9], [9.904, 8.836, 9.461], [10.194, 11.348, 9.381], [6.916, 9.673, 6.935], [10.255, 5.005, 8.932], [5.304, 5.761, 11.908], [10.529, 13.153, 12.376], [5.168, 9.447, 4.029], [6.671, 4.533, 4.711], [12.48, 13.364, 7.839], [5.353, 4.225, 2.594], [1.241, 10.611, 10.016], [4.906, 13.338, 12.009], [10.167, 6.181, 12.267], [1.345, 3.571, 1.716], [1.982, 8.32, 9.184], [5.685, 4.378, 8.265], [9.003, 13.228, 4.099], [4.969, 6.577, 1.863], [9.368, 3.382, 13.198], [7.706, 9.034, 10.608], [13.594, 6.488, 6.563], [11.844, 3.094, 13.087], [12.952, 13.495, 5.244], [4.764, 2.421, 7.038]], "S": [[4.844, 10.231, 6.137], [11.994, 4.911, 11.689], [10.124, 11.528, 7.069], [6.333, 2.375, 5.38], [0.859, 0.705, 8.382], [8.913, 5.778, 7.272], [8.765, 6.021, 10.515], [11.87, 4.22, 6.877], [11.654, 7.488, 5.676]], "Te": [[6.035, 11.774, 3.098], [1.824, 4.025, 7.398], [3.678, 11.28, 9.289], [9.816, 6.694, 2.319], [10.014, 10.818, 3.933], [6.206, 3.292, 11.957], [3.397, 5.192, 9.336], [12.268, 12.521, 0.659], [13.24, 10.829, 7.976], [3.122, 11.896, 13.261], [7.633, 11.627, 10.117], [1.468, 1.015, 2.332], [11.128, 1.212, 3.876], [7.066, 10.713, 0.783], [13.311, 6.964, 9.152], [4.92, 5.812, 6.198], [7.397, 8.188, 4.793], [6.11, 8.028, 8.81], [12.884, 4.288, 3.21], [1.608, 6.877, 12.744], [1.032, 9.143, 0.579], [2.561, 11.473, 3.554], [2.984, 13.083, 5.729], [9.976, 1.842, 6.791], [4.502, 1.808, 0.024], [0.615, 0.509, 12.224], [8.627, 0.892, 0.001], [13.304, 11.111, 4.063], [11.205, 8.651, 11.742], [4.753, 9.633, 13.261], [5.884, 0.542, 8.529], [1.926, 8.366, 6.531], [9.229, 2.58, 9.45], [1.798, 2.918, 11.273], [6.873, 7.03, 0.013], [10.43, 10.439, 1.215], [9.151, 4.003, 2.184], [2.906, 4.541, 3.611], [0.199, 8.063, 3.0]]}}, "run_times": ["a learned potential's quench at 0.5 K/ps in LAMMPS, 4 melts to a run, 4 runs (399 to 401 atoms): 6,819 to 6,935 s each on 4 vCPUs (AMD EPYC).", "a learned potential's quench of 6 small cells in LAMMPS (80 atoms): 218 s on 4 vCPUs (AMD EPYC).", "r²SCAN-D3 relaxation, 6 runs (79 to 80 atoms): 253 to 801 s each on 16 vCPUs (Intel Xeon).", "r²SCAN-D3 single point, 6 runs (79 to 80 atoms): 22 to 59 s each on 16 vCPUs (Intel Xeon).", "HSE06 single point, 6 runs (79 to 80 atoms): 197 to 455 s each on 16 vCPUs (AMD EPYC, Intel Xeon)."]}